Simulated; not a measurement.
{"material": "I4/mmm Ba₂ZrO₄(110) on Pnma SrZnO₂(001)", "family": "junctions of semiconductors and insulators", "design": {"substrate": "SrZnO2", "film": "Ba2ZrO4", "fit": 1}, "method": "One abrupt interface between two stoichiometric slabs in vacuum, at 0 K, with the film strained to the substrate. Indices are on the axes of each space group's standard setting. Each crystal was relaxed beforehand in r²SCAN+rVV10 in VASP. The learned potential PET-MAD ranked its faces and endings, and with D3 chose the arrangement, and but for magnetic metals and some other magnets set the film's thinning and inner displacements and each slab's far face, which DFT holds as they are. r²SCAN+rVV10 in our DFT code (PAW, 480 eV, dipole correction) relaxed up to 6 Å on each side of the interface, and the same atoms of each slab alone, for up to three pairs of endings. The values are those of the pair with the highest work of separation less the cost of its two cuts, which is the potential's less what the bare slabs gain in DFT. Band edges are those of the unstrained bulk crystals in HSE06, plus any spin–orbit shift from r²SCAN in VASP, lined up by the atoms' potentials in each slab's middle, and followed to the interface along any field there.", "check_against_measurements": {"summary": "The valence offsets were compared with published measurements on 103 pairs, whatever face was measured, and the conduction offsets on 40, many of them derived from measured gaps. They were 0.91 and 0.93 eV off (root mean square). Half of the valence offsets were within 0.38 eV, but 19 missed by over 1 eV, and the worst by 3.9 eV. Sorted afterwards, those with a face that is said to be made neutral by a partly filled plane, or with a warning of a field, did no better than predicting no change, and those with a gap of over 6 eV were about 1.2 eV off. The work and the dipole are unchecked. About a fifth of the library was added after this comparison: most of its magnets, ordered alloys and semimetals, every crystal of over 24 atoms, and those with Pr, Nd or a noble gas.", "properties": {"valence offset": {"bar": "missed, with a mean error in a change of 0.92 eV, against a bar of 0.35 and 1.76 for predicting no change", "least_change_taken_as_resolved": "0.95 eV"}, "conduction offset": {"bar": "missed, with a mean error in a change of 0.70 eV, against a bar of 0.35 and 1.42 for predicting no change", "least_change_taken_as_resolved": "0.95 eV"}}}, "known_limit": "Our DFT code often warns that a k-mesh, which is shifted off Γ, lacks the crystal's symmetry. For 107 bulk crystals with that warning, the HSE06 gaps were within 0.1 eV of VASP's. Its effect on the slabs is untested.", "warnings": ["Nothing tests how far the two crystals would react in time, or whether this interface could be grown. Other faces, endings or oxygen contents can give very different values."], "caution": "Some of these results are doubtful; see the notes after them.", "substrate": {"formula": "SrZnO2", "space_group": "Pnma", "lattice_lengths_A": [5.791, 3.333, 11.318], "face": "(001)", "cells_in_the_ending": 1, "outer_planes_before_relaxing": "O, SrZn at 1.0 Å, O₂ at 2.4 Å", "on_the_relaxed_bare_face": "each element's outermost atom lies at a depth of 0.0 Å for O, 0.7 Å for Zn and 1.0 Å for Sr", "hse06_gap_eV": 3.86, "r2scan_rvv10_gap_without_spin_orbit_coupling_eV": 2.74, "spin_orbit_coupling_included": true, "bare_ionisation_energy_eV": 6.43, "bare_electron_affinity_eV": 2.57}, "film": {"formula": "Ba2ZrO4", "space_group": "I4/mmm", "lattice_lengths_A": [4.182, 4.182, 13.431], "face": "(110)", "cells_in_the_ending": 1, "outer_planes_before_relaxing": "O, Ba₂ZrO₂ at 1.5 Å, O₂ at 3.0 Å (the cut goes through a plane of O₂, and leaves it partly filled, with O)", "on_the_relaxed_bare_face": "each element's outermost atom lies at a depth of 0.0 Å for O, 1.1 Å for Zr and 1.1 Å for Ba", "note": "The lattice lengths are the unstrained crystal's, and the bare levels the strained film's.", "hse06_gap_eV": 4.61, "r2scan_rvv10_gap_without_spin_orbit_coupling_eV": 3.61, "spin_orbit_coupling_included": true, "bare_ionisation_energy_eV": 6.31, "bare_electron_affinity_eV": 1.7}, "fit": "2 cells of Ba₂ZrO₄(110) on 4 of SrZnO₂(001), with [1-10] along [100], in 77.2 Å² and 226 atoms; the film is strained by −0.7% and −2.1% in the plane and +1.2% along its normal", "values": {"valence_offset_eV": -0.45, "conduction_offset_eV": 0.31, "work_of_separation_J_per_m2": 1.65, "shortest_distance_across_A": 2.17, "interface_dipole_eV": -0.57, "alignment": "straddling (type I), with the lower conduction edge in SrZnO₂ and the higher valence edge in SrZnO₂"}, "standard_errors": {}, "definitions": {"valence_offset_eV": "The film's valence edge less the substrate's.", "conduction_offset_eV": "The film's conduction edge less the substrate's.", "work_of_separation_J_per_m2": "The energy to part the interface into two relaxed slabs, with the film still strained.", "shortest_distance_across_A": "The shortest distance between an atom of the substrate and one of the film.", "interface_dipole_eV": "How far joining raises the film's levels against the substrate's, from where a common vacuum level puts them."}, "search": ["the learned potential PET-MAD, with D3's dispersion, relaxed 32 placings, and has a work of separation of 1.73 J/m² for this one", "SrZnO₂ ends, before relaxing and in one cell of its face, in O, SrZn at 1.0 Å, O₂ at 2.4 Å", "Ba₂ZrO₄ ends, before relaxing and in one cell of its face, in O, Ba₂ZrO₂ at 1.5 Å, O₂ at 3.0 Å (the cut goes through a plane of O₂, and leaves it partly filled, with O)"], "other_endings": [], "bonding": "shortest distance across 2.17 Å (O–Zn, the film's atom first); contacts within 1.17 times their covalent radii and 0.7 Å of both atoms' shortest: O–Zn 1.3 per nm² at 2.17 Å, Zr–O 2.6 per nm² at 2.22–2.27 Å, O–Sr 9.1 per nm² at 2.32–2.84 Å, Ba–O 6.5 per nm² at 2.73–2.94 Å, Ba–Zn 2.6 per nm² at 3.18–3.37 Å", "structure": {"cell_A": [[0.0, 5.791, 0.0], [-13.332, 0.0, 0.0], [0.0, 0.0, 56.0]], "symbols": "O Zn Sr O O Sr Zn O O Zn Sr O O Sr Zn O O Zn Sr O O Sr Zn O O Zn Sr O O Sr Zn O O Zn Sr O O Sr Zn O O Zn Sr O O Sr Zn O O Zn Sr O O Sr Zn O O Zn Sr O O Sr Zn O O Zn Sr O O Sr Zn O O Zn Sr O O Sr Zn O O Zn Sr O O Sr Zn O O Zn Sr O O Sr Zn O O Zn Sr O O Sr Zn O O Zn Sr O O Sr Zn O O Zn Sr O O Sr Zn O O Zn Sr O O Sr Zn O O Ba Ba Zr O O O O Ba Ba Zr O O O O Ba Ba Zr O O O O Ba Ba Zr O O O O Ba Ba Zr O O O O Ba Ba Zr O O O O Ba Ba Zr O O O O Ba Ba Zr O O O O Ba Ba Zr O O O O Ba Ba Zr O O O O Ba Ba Zr O O O O Ba Ba Zr O O O O Ba Ba Zr O O O O Ba Ba Zr O O O", "substrate_atoms": 128, "positions_from_the_learned_potential_A": [[-7.5, 4.41, 6.8], [-9.16, 3.94, 7.49], [-7.5, 0.88, 7.75], [-9.17, 2.44, 8.79], [-9.17, 5.42, 9.12], [-7.5, 3.9, 10.23], [-9.16, 1.1, 10.36], [-7.5, 1.49, 11.33], [-9.17, 4.29, 12.22], [-7.5, 4.61, 13.24], [-9.17, 1.78, 13.25], [-7.5, 0.29, 14.51], [-7.5, 3.19, 14.68], [-9.17, 4.68, 15.93], [-7.5, 1.71, 15.95], [-9.17, 1.39, 16.96], [-7.5, 4.4, 17.88], [-9.17, 4.08, 18.9], [-7.5, 1.11, 18.91], [-9.17, 2.61, 20.16], [-9.17, 5.5, 20.34], [-7.5, 4.01, 21.59], [-9.17, 1.18, 21.61], [-7.5, 1.5, 22.62], [-9.16, 4.31, 23.55], [-7.48, 4.62, 24.52], [-9.18, 1.81, 24.53], [-7.51, 0.31, 25.79], [-7.48, 3.17, 26.0], [-9.12, 4.64, 27.03], [-7.59, 1.62, 27.27], [-9.26, 1.54, 28.42], [-4.17, 4.41, 6.8], [-5.83, 3.94, 7.49], [-4.17, 0.88, 7.75], [-5.83, 2.44, 8.79], [-5.83, 5.42, 9.12], [-4.17, 3.9, 10.23], [-5.83, 1.1, 10.36], [-4.16, 1.49, 11.33], [-5.83, 4.29, 12.22], [-4.17, 4.61, 13.24], [-5.83, 1.78, 13.25], [-4.17, 0.29, 14.51], [-4.17, 3.19, 14.68], [-5.83, 4.68, 15.93], [-4.17, 1.71, 15.95], [-5.83, 1.39, 16.96], [-4.17, 4.4, 17.88], [-5.83, 4.08, 18.9], [-4.17, 1.11, 18.91], [-5.83, 2.61, 20.16], [-5.83, 5.5, 20.34], [-4.17, 4.01, 21.59], [-5.83, 1.18, 21.61], [-4.17, 1.5, 22.62], [-5.83, 4.33, 23.53], [-4.16, 4.7, 24.53], [-5.82, 1.84, 24.58], [-4.18, 0.38, 25.83], [-4.15, 3.26, 25.95], [-5.82, 4.73, 27.2], [-4.22, 1.86, 27.31], [-5.9, 1.52, 28.18], [-0.83, 4.41, 6.8], [-2.5, 3.94, 7.49], [-0.83, 0.88, 7.75], [-2.5, 2.44, 8.79], [-2.5, 5.42, 9.12], [-0.83, 3.9, 10.23], [-2.5, 1.1, 10.36], [-0.83, 1.49, 11.33], [-2.5, 4.29, 12.22], [-0.83, 4.61, 13.24], [-2.5, 1.78, 13.25], [-0.83, 0.29, 14.51], [-0.83, 3.19, 14.68], [-2.5, 4.68, 15.93], [-0.83, 1.71, 15.95], [-2.5, 1.39, 16.96], [-0.83, 4.4, 17.88], [-2.5, 4.08, 18.9], [-0.83, 1.11, 18.91], [-2.5, 2.61, 20.16], [-2.5, 5.5, 20.34], [-0.83, 4.01, 21.59], [-2.5, 1.18, 21.61], [-0.83, 1.5, 22.62], [-2.5, 4.34, 23.53], [-0.83, 4.72, 24.52], [-2.48, 1.88, 24.59], [-0.83, 0.38, 25.77], [-0.85, 3.28, 26.01], [-2.45, 4.89, 27.08], [-0.89, 2.19, 27.62], [-2.64, 1.53, 28.5], [-10.83, 4.41, 6.8], [-12.5, 3.94, 7.49], [-10.83, 0.88, 7.75], [-12.5, 2.44, 8.79], [-12.5, 5.42, 9.12], [-10.83, 3.9, 10.23], [-12.5, 1.1, 10.36], [-10.83, 1.49, 11.33], [-12.5, 4.29, 12.22], [-10.83, 4.61, 13.24], [-12.5, 1.78, 13.25], [-10.83, 0.29, 14.51], [-10.83, 3.19, 14.68], [-12.5, 4.68, 15.93], [-10.83, 1.71, 15.95], [-12.5, 1.39, 16.96], [-10.83, 4.4, 17.88], [-12.5, 4.08, 18.9], [-10.83, 1.11, 18.91], [-12.5, 2.61, 20.16], [-12.5, 5.5, 20.34], [-10.83, 4.01, 21.59], [-12.5, 1.18, 21.61], [-10.83, 1.5, 22.62], [-12.5, 4.32, 23.52], [-10.86, 4.65, 24.52], [-12.54, 1.85, 24.62], [-10.8, 0.33, 25.81], [-10.84, 3.2, 25.96], [-12.47, 4.83, 27.17], [-10.87, 1.74, 27.28], [-12.55, 1.43, 28.2], [-2.7, 4.89, 49.2], [-11.4, 3.08, 48.1], [-0.65, 0.19, 48.11], [-2.69, 3.24, 48.15], [-0.68, 2.8, 48.19], [-11.37, 5.7, 48.17], [-2.69, 1.43, 46.73], [-2.69, 4.29, 46.48], [-11.32, 0.08, 45.12], [-0.73, 2.97, 45.12], [-2.69, 0.12, 45.17], [-0.57, 0.08, 45.17], [-11.48, 2.98, 45.17], [-2.7, 4.43, 43.64], [-2.69, 1.54, 43.64], [-11.33, 2.98, 42.15], [-0.72, 0.09, 42.15], [-2.69, 2.98, 42.15], [-0.58, 2.98, 42.15], [-11.47, 0.09, 42.14], [-2.7, 1.54, 40.65], [-2.69, 4.43, 40.65], [-11.33, 0.09, 39.16], [-0.72, 2.98, 39.16], [-2.69, 0.09, 39.15], [-0.58, 0.09, 39.16], [-11.47, 2.99, 39.15], [-2.7, 4.43, 37.66], [-2.69, 1.54, 37.66], [-11.33, 2.98, 36.16], [-0.72, 0.09, 36.16], [-2.69, 2.98, 36.16], [-0.58, 2.98, 36.16], [-11.47, 0.09, 36.16], [-2.7, 1.54, 34.67], [-2.69, 4.43, 34.67], [-11.32, 0.07, 33.27], [-0.75, 3.01, 33.31], [-2.66, 0.12, 33.11], [-0.58, 0.03, 33.29], [-11.45, 2.95, 33.14], [-2.59, 4.46, 31.59], [-2.4, 1.61, 31.63], [-11.61, 2.92, 30.34], [-0.66, 0.21, 30.26], [-2.96, 3.1, 30.06], [-1.0, 3.73, 29.15], [-11.5, 0.38, 30.81], [-3.93, 4.34, 28.83], [-9.36, 1.99, 49.2], [-4.74, 0.19, 48.1], [-7.32, 3.08, 48.11], [-9.36, 0.34, 48.15], [-7.35, 5.7, 48.19], [-4.71, 2.81, 48.17], [-9.36, 4.33, 46.73], [-9.35, 1.39, 46.48], [-4.65, 2.97, 45.12], [-7.4, 0.08, 45.12], [-9.36, 3.01, 45.17], [-7.24, 2.98, 45.17], [-4.81, 0.08, 45.17], [-9.36, 1.54, 43.64], [-9.36, 4.43, 43.64], [-4.66, 0.09, 42.15], [-7.39, 2.98, 42.15], [-9.36, 0.09, 42.15], [-7.25, 0.09, 42.15], [-4.8, 2.99, 42.14], [-9.36, 4.43, 40.65], [-9.36, 1.54, 40.65], [-4.66, 2.98, 39.16], [-7.39, 0.09, 39.16], [-9.36, 2.98, 39.15], [-7.25, 2.98, 39.16], [-4.8, 0.09, 39.15], [-9.36, 1.54, 37.66], [-9.36, 4.43, 37.66], [-4.66, 0.09, 36.16], [-7.39, 2.98, 36.16], [-9.36, 0.09, 36.16], [-7.25, 0.09, 36.16], [-4.8, 2.99, 36.16], [-9.36, 4.43, 34.67], [-9.36, 1.54, 34.67], [-4.66, 3.01, 33.27], [-7.42, 0.06, 33.3], [-9.33, 2.96, 33.11], [-7.24, 3.05, 33.29], [-4.77, 0.11, 33.13], [-9.07, 1.48, 31.62], [-9.3, 4.41, 31.62], [-4.97, 0.18, 30.36], [-7.34, 2.86, 30.21], [-9.58, 5.79, 30.08], [-7.67, 5.15, 29.32], [-4.83, 2.72, 30.79], [-10.59, 4.56, 28.84]], "relaxed_positions_A": [[-7.5, 4.41, 6.8], [-9.16, 3.94, 7.49], [-7.5, 0.88, 7.75], [-9.17, 2.44, 8.79], [-9.17, 5.42, 9.12], [-7.5, 3.9, 10.23], [-9.16, 1.1, 10.36], [-7.5, 1.49, 11.33], [-9.17, 4.29, 12.22], [-7.5, 4.61, 13.24], [-9.17, 1.78, 13.25], [-7.5, 0.29, 14.51], [-7.5, 3.19, 14.68], [-9.17, 4.68, 15.93], [-7.5, 1.71, 15.95], [-9.17, 1.39, 16.96], [-7.5, 4.4, 17.88], [-9.17, 4.08, 18.9], [-7.5, 1.11, 18.91], [-9.17, 2.61, 20.16], [-9.17, 5.5, 20.34], [-7.5, 4.01, 21.59], [-9.17, 1.18, 21.61], [-7.5, 1.5, 22.62], [-9.16, 4.3, 23.55], [-7.48, 4.61, 24.52], [-9.18, 1.8, 24.53], [-7.51, 0.31, 25.78], [-7.48, 3.17, 26.0], [-9.12, 4.64, 27.03], [-7.59, 1.62, 27.27], [-9.26, 1.5, 28.42], [-4.17, 4.41, 6.8], [-5.83, 3.94, 7.49], [-4.17, 0.88, 7.75], [-5.83, 2.44, 8.79], [-5.83, 5.42, 9.12], [-4.17, 3.9, 10.23], [-5.83, 1.1, 10.36], [-4.16, 1.49, 11.33], [-5.83, 4.29, 12.22], [-4.17, 4.61, 13.24], [-5.83, 1.78, 13.25], [-4.17, 0.29, 14.51], [-4.17, 3.19, 14.68], [-5.83, 4.68, 15.93], [-4.17, 1.71, 15.95], [-5.83, 1.39, 16.96], [-4.17, 4.4, 17.88], [-5.83, 4.08, 18.9], [-4.17, 1.11, 18.91], [-5.83, 2.61, 20.16], [-5.83, 5.5, 20.34], [-4.17, 4.01, 21.59], [-5.83, 1.18, 21.61], [-4.17, 1.5, 22.62], [-5.83, 4.31, 23.53], [-4.16, 4.69, 24.53], [-5.82, 1.83, 24.57], [-4.18, 0.37, 25.82], [-4.15, 3.26, 25.96], [-5.82, 4.73, 27.21], [-4.22, 1.85, 27.31], [-5.9, 1.51, 28.18], [-0.83, 4.41, 6.8], [-2.5, 3.94, 7.49], [-0.83, 0.88, 7.75], [-2.5, 2.44, 8.79], [-2.5, 5.42, 9.12], [-0.83, 3.9, 10.23], [-2.5, 1.1, 10.36], [-0.83, 1.49, 11.33], [-2.5, 4.29, 12.22], [-0.83, 4.61, 13.24], [-2.5, 1.78, 13.25], [-0.83, 0.29, 14.51], [-0.83, 3.19, 14.68], [-2.5, 4.68, 15.93], [-0.83, 1.71, 15.95], [-2.5, 1.39, 16.96], [-0.83, 4.4, 17.88], [-2.5, 4.08, 18.9], [-0.83, 1.11, 18.91], [-2.5, 2.61, 20.16], [-2.5, 5.5, 20.34], [-0.83, 4.01, 21.59], [-2.5, 1.18, 21.61], [-0.83, 1.5, 22.62], [-2.5, 4.32, 23.53], [-0.83, 4.71, 24.52], [-2.48, 1.87, 24.59], [-0.82, 0.39, 25.77], [-0.85, 3.28, 26.01], [-2.45, 4.89, 27.08], [-0.89, 2.19, 27.62], [-2.64, 1.53, 28.5], [-10.83, 4.41, 6.8], [-12.5, 3.94, 7.49], [-10.83, 0.88, 7.75], [-12.5, 2.44, 8.79], [-12.5, 5.42, 9.12], [-10.83, 3.9, 10.23], [-12.5, 1.1, 10.36], [-10.83, 1.49, 11.33], [-12.5, 4.29, 12.22], [-10.83, 4.61, 13.24], [-12.5, 1.78, 13.25], [-10.83, 0.29, 14.51], [-10.83, 3.19, 14.68], [-12.5, 4.68, 15.93], [-10.83, 1.71, 15.95], [-12.5, 1.39, 16.96], [-10.83, 4.4, 17.88], [-12.5, 4.08, 18.9], [-10.83, 1.11, 18.91], [-12.5, 2.61, 20.16], [-12.5, 5.5, 20.34], [-10.83, 4.01, 21.59], [-12.5, 1.18, 21.61], [-10.83, 1.5, 22.62], [-12.5, 4.3, 23.52], [-10.86, 4.64, 24.52], [-12.54, 1.85, 24.62], [-10.8, 0.33, 25.8], [-10.84, 3.2, 25.96], [-12.46, 4.82, 27.18], [-10.87, 1.74, 27.29], [-12.56, 1.42, 28.2], [-2.68, 4.88, 49.2], [-11.39, 3.08, 48.09], [-0.63, 0.19, 48.1], [-2.68, 3.24, 48.15], [-0.67, 2.8, 48.18], [-11.36, 5.7, 48.17], [-2.68, 1.43, 46.73], [-2.67, 4.29, 46.47], [-11.3, 0.07, 45.11], [-0.71, 2.97, 45.11], [-2.67, 0.11, 45.16], [-0.56, 0.08, 45.16], [-11.46, 2.97, 45.17], [-2.68, 4.43, 43.63], [-2.67, 1.53, 43.64], [-11.31, 2.98, 42.14], [-0.71, 0.09, 42.14], [-2.68, 2.98, 42.14], [-0.57, 2.98, 42.14], [-11.45, 0.09, 42.14], [-2.68, 1.53, 40.64], [-2.67, 4.43, 40.64], [-11.31, 0.08, 39.15], [-0.71, 2.98, 39.15], [-2.68, 0.08, 39.15], [-0.57, 0.08, 39.15], [-11.45, 2.99, 39.15], [-2.68, 4.43, 37.65], [-2.67, 1.53, 37.65], [-11.31, 2.98, 36.16], [-0.71, 0.09, 36.16], [-2.68, 2.98, 36.16], [-0.57, 2.98, 36.16], [-11.45, 0.09, 36.15], [-2.68, 1.53, 34.66], [-2.67, 4.43, 34.66], [-11.31, 0.07, 33.26], [-0.74, 3.01, 33.3], [-2.65, 0.12, 33.1], [-0.57, 0.03, 33.28], [-11.44, 2.95, 33.15], [-2.6, 4.46, 31.59], [-2.42, 1.61, 31.63], [-11.64, 2.91, 30.35], [-0.66, 0.21, 30.26], [-2.96, 3.09, 30.06], [-1.0, 3.73, 29.16], [-11.51, 0.36, 30.79], [-3.93, 4.36, 28.83], [-9.35, 1.99, 49.2], [-4.72, 0.19, 48.09], [-7.3, 3.08, 48.1], [-9.34, 0.34, 48.15], [-7.33, 5.69, 48.18], [-4.69, 2.8, 48.17], [-9.34, 4.32, 46.73], [-9.34, 1.39, 46.47], [-4.63, 2.97, 45.11], [-7.38, 0.07, 45.11], [-9.34, 3.01, 45.16], [-7.22, 2.97, 45.16], [-4.79, 0.08, 45.17], [-9.34, 1.53, 43.63], [-9.34, 4.43, 43.64], [-4.65, 0.08, 42.14], [-7.37, 2.98, 42.14], [-9.34, 0.08, 42.14], [-7.23, 0.08, 42.14], [-4.79, 2.99, 42.14], [-9.34, 4.43, 40.64], [-9.34, 1.53, 40.64], [-4.65, 2.98, 39.15], [-7.37, 0.09, 39.15], [-9.34, 2.98, 39.15], [-7.23, 2.98, 39.15], [-4.79, 0.09, 39.15], [-9.34, 1.53, 37.65], [-9.34, 4.43, 37.65], [-4.65, 0.08, 36.16], [-7.37, 2.98, 36.16], [-9.34, 0.08, 36.16], [-7.23, 0.08, 36.16], [-4.79, 2.99, 36.15], [-9.34, 4.43, 34.66], [-9.34, 1.53, 34.66], [-4.65, 3.01, 33.27], [-7.42, 0.05, 33.28], [-9.32, 2.95, 33.11], [-7.24, 3.04, 33.29], [-4.77, 0.11, 33.14], [-9.09, 1.47, 31.62], [-9.31, 4.4, 31.62], [-4.99, 0.17, 30.37], [-7.34, 2.84, 30.2], [-9.58, 5.78, 30.08], [-7.66, 5.14, 29.33], [-4.83, 2.73, 30.78], [-10.58, 4.52, 28.84]], "largest_force_eV_per_A": 0.023}, "notes_on_the_results": {"warnings": ["Ba₂ZrO₄'s bare levels, and so the dipole, are those of its partly filled plane, and may be far from a real surface's. So may the line-up, where the crystals hardly bond.", "The joined cell has rearranged, moving an atom of O in Ba₂ZrO₄ by 3.1 Å, and another search could end elsewhere."]}, "run_times": ["structure search with the learned potential PET-MAD and D3 (226 atoms): 1,014 s on 16 vCPUs (AMD EPYC).", "r²SCAN+rVV10 potentials and edges of a bulk crystal in our DFT code, 2 runs (7 to 16 atoms): 8 to 10 s each on 16 vCPUs (AMD EPYC, Intel Xeon).", "HSE06 band edges of a bulk crystal in our DFT code, 2 runs (7 to 16 atoms): 8 to 9 s each on 16 vCPUs (AMD EPYC).", "r²SCAN+rVV10 relaxation of a slab in our DFT code, 3 runs (98 to 226 atoms): 118 to 704 s each on 16 vCPUs (Intel Xeon).", "r²SCAN+rVV10 single point of a slab in our DFT code, 3 runs (98 to 226 atoms): 78 to 370 s each on 16 vCPUs (Intel Xeon)."]}